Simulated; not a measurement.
{"material": "Cmcm BaPd(010) on Fd-3m Si(110)", "family": "metals on semiconductors and insulators", "design": {"substrate": "Si", "film": "BaPd", "fit": 1}, "method": "One abrupt interface between two stoichiometric slabs in vacuum, at 0 K, with the film strained to the substrate. Indices are on the axes of each space group's standard setting. Each crystal was relaxed beforehand in r²SCAN+rVV10 in VASP. The learned potential PET-MAD ranked its faces and endings, and with D3 chose the arrangement, and but for magnetic metals and some other magnets set the film's thinning and inner displacements and each slab's far face, which DFT holds as they are. r²SCAN+rVV10 in our DFT code (PAW, 480 eV, dipole correction) relaxed up to 6 Å on each side of the interface, and the same atoms of each slab alone, for up to three pairs of endings. The values are those of the pair with the highest work of separation less the cost of its two cuts, which is the potential's less what the bare slabs gain in DFT. Band edges are those of the unstrained bulk crystals in HSE06, plus any spin–orbit shift from r²SCAN in VASP, lined up by the atoms' potentials in each slab's middle, and followed to the interface along any field there.", "check_against_measurements": {"summary": "The barriers were compared with published measurements on 249 pairs, whatever face was measured and with a pair's two barriers related by its measured gap, and were 0.45 eV off for electrons and 0.53 for holes (root mean square), with the largest misses on wide gaps. Their differences between two substrates under one metal beat predicting none, though for electrons only narrowly without the gaps of over 5 eV, but those between two metals on one substrate didn't: they were 0.44 eV off against 0.38, though 70% of those measured at 0.2 eV or more had the right sign. The works were compared with those of 62 pairs, mostly from liquid drops on ceramics or glass and then raised by 28% (the median by which the solid metals' calculated surface energies exceed their liquids' measured surface tensions), and were 0.76 J/m² too high on average, most of all on nitrides, SiC and diamond, and their differences were worse than predicting none (1.04 against 0.54 J/m²). The dipole is unchecked. Where two metals' barriers were calculated to differ by 0.65 eV or more, the measured difference was typically a third of that, so a ranking of metals is the calculation's, and may not hold in real contacts. The 25 electron barriers that were calculated at 0.6 eV or less, with 1.5 eV or more for holes, were 0.5 eV too low on average. About a fifth of the library was added after this comparison: most of its magnets, ordered alloys and semimetals, every crystal of over 24 atoms, and those with Pr, Nd or a noble gas. Eleven electron barriers with those metals, seven of them Cr's, were then 0.77 eV off, or 0.43 without Cr on BN, which was 2.2 eV too low. Three more were stopped unfinished.", "properties": {"electron barrier": {"bar": "missed, with an error in a change of substrate of 0.63 eV, against a bar of 0.40 and 1.31 for predicting no change", "least_change_taken_as_resolved": "0.65 eV"}, "hole barrier": {"bar": "missed, with an error in a change of substrate of 0.80 eV, against a bar of 0.40 and 1.71 for predicting no change", "least_change_taken_as_resolved": "0.8 eV"}}, "failed": {"a barrier's change between two metals on one substrate": "an error of 0.44 eV, against a bar of 0.40 and 0.38 for predicting no change", "work of separation": "an error in a change of 1.04 J/m², against a bar of 0.45 and 0.54 for predicting no change"}}, "known_limit": "Against measurements of liquid metals on crystals with a gap, this method's works of separation did worse than predicting no change. They are those of ideal, clean faces, and can be many times the measured ones, above all on diamond, SiC and nitrides. Our DFT code often warns that a k-mesh, which is shifted off Γ, lacks the crystal's symmetry. For 107 bulk crystals with that warning, the HSE06 gaps were within 0.1 eV of VASP's. Its effect on the slabs is untested.", "warnings": ["Nothing tests how far the two crystals would react in time, or whether this interface could be grown. Other faces, endings or oxygen contents can give very different values."], "caution": "Some of these results are doubtful; see the notes after them.", "substrate": {"formula": "Si", "space_group": "Fd-3m", "lattice_lengths_A": [5.431, 5.431, 5.431], "face": "(110)", "cells_in_the_ending": 1, "outer_planes_before_relaxing": "Si₂, Si₂ at 1.9 Å", "hse06_gap_eV": 1.12, "r2scan_rvv10_gap_without_spin_orbit_coupling_eV": 0.72, "spin_orbit_coupling_included": false, "bare_ionisation_energy_eV": 5.53, "bare_electron_affinity_eV": 4.42}, "film": {"formula": "BaPd", "space_group": "Cmcm", "lattice_lengths_A": [4.395, 11.812, 4.611], "face": "(010)", "cells_in_the_ending": 1, "outer_planes_before_relaxing": "Ba, Pd at 0.8 Å, Pd at 2.5 Å", "on_the_relaxed_bare_face": "each element's outermost atom lies at a depth of 0.0 Å for Ba and 1.0 Å for Pd", "note": "The lattice lengths are the unstrained crystal's, and the bare levels the strained film's.", "bare_work_function_eV": 2.16}, "fit": "6 cells of BaPd(010) on 6 of Si(110), with [001] along [1-1-1], in 125.1 Å² and 204 atoms; the film is strained by +2.0% and +0.9% in the plane and −1.9% along its normal", "values": {"electron_barrier_eV": 0.65, "hole_barrier_eV": 0.46, "work_of_separation_J_per_m2": 1.76, "shortest_distance_across_A": 2.32, "interface_dipole_eV": -2.92}, "standard_errors": {}, "definitions": {"electron_barrier_eV": "The substrate's conduction edge less the Fermi level.", "hole_barrier_eV": "The Fermi level less the substrate's valence edge.", "work_of_separation_J_per_m2": "The energy to part the interface into two relaxed slabs, with the film still strained.", "shortest_distance_across_A": "The shortest distance between an atom of the substrate and one of the film.", "interface_dipole_eV": "How far joining raises the film's levels against the substrate's, from where a common vacuum level puts them."}, "search": ["the learned potential PET-MAD, with D3's dispersion, relaxed 32 placings, and has a work of separation of 1.78 J/m² for this one", "Si ends, before relaxing and in one cell of its face, in Si₂, Si₂ at 1.9 Å", "BaPd ends, before relaxing and in one cell of its face, in Ba, Pd at 0.8 Å, Pd at 2.5 Å", "the far face of Si, away from the interface, is capped with hydrogen, which the count of atoms includes"], "other_endings": [], "bonding": "shortest distance across 2.32 Å (Pd–Si, the film's atom first); contacts within 1.17 times their covalent radii and 0.7 Å of both atoms' shortest: Pd–Si 8.0 per nm² at 2.32–2.75 Å, Ba–Si 12.0 per nm² at 3.01–3.80 Å", "structure": {"cell_A": [[7.681, 5.431, 0.0], [-7.681, 10.862, 0.0], [0.0, 0.0, 48.0]], "symbols": "Si Si Si Si Si Si Si Si Si Si Si Si Si Si Si Si Si Si Si Si Si Si Si Si H H Si Si Si Si Si Si Si Si Si Si Si Si Si Si Si Si Si Si Si Si Si Si Si Si H H Si Si Si Si Si Si Si Si Si Si Si Si Si Si Si Si Si Si Si Si Si Si Si Si H H Si Si Si Si Si Si Si Si Si Si Si Si Si Si Si Si Si Si Si Si Si Si Si Si H H Si Si Si Si Si Si Si Si Si Si Si Si Si Si Si Si Si Si Si Si Si Si Si Si H H Si Si Si Si Si Si Si Si Si Si Si Si Si Si Si Si Si Si Si Si Si Si Si Si H H Ba Pd Pd Ba Ba Pd Pd Ba Ba Pd Pd Ba Ba Pd Pd Ba Ba Pd Pd Ba Ba Pd Pd Ba Ba Pd Pd Ba Ba Pd Pd Ba Ba Pd Pd Ba Ba Pd Pd Ba Ba Pd Pd Ba Ba Pd Pd Ba", "substrate_atoms": 156, "positions_from_the_learned_potential_A": [[-3.83, 6.79, 8.58], [-1.91, 5.45, 8.58], [-1.91, 9.51, 10.48], [-3.83, 8.15, 10.48], [-3.84, 6.79, 12.39], [-1.92, 5.44, 12.4], [-1.92, 9.5, 14.31], [-3.84, 8.15, 14.31], [-3.84, 6.79, 16.23], [-1.92, 5.43, 16.23], [-1.92, 9.5, 18.15], [-3.84, 8.15, 18.15], [-3.84, 6.79, 20.07], [-1.92, 5.43, 20.07], [-1.92, 9.5, 21.99], [-3.84, 8.15, 21.99], [-3.84, 6.79, 23.91], [-1.92, 5.43, 23.91], [-1.93, 9.5, 25.87], [-3.82, 8.09, 25.85], [-3.82, 6.66, 27.74], [-1.95, 5.24, 27.76], [-1.98, 9.59, 29.9], [-3.95, 8.2, 29.48], [-3.83, 7.65, 7.37], [-1.91, 4.58, 7.37], [-3.83, 12.22, 8.58], [-1.91, 10.88, 8.58], [-1.91, 14.94, 10.48], [3.85, 2.72, 10.48], [-3.84, 12.22, 12.39], [-1.92, 10.87, 12.4], [-1.92, 14.94, 14.31], [-3.84, 13.58, 14.31], [-3.84, 12.22, 16.23], [-1.92, 10.86, 16.23], [5.76, 4.07, 18.15], [3.84, 2.72, 18.15], [-3.84, 12.22, 20.07], [-1.92, 10.86, 20.07], [-1.92, 14.94, 21.99], [3.84, 2.72, 21.99], [-3.84, 12.22, 23.91], [-1.92, 10.86, 23.91], [-1.92, 14.91, 25.8], [3.85, 2.73, 25.82], [-3.71, 12.35, 27.82], [-1.94, 10.8, 27.85], [5.95, 4.5, 29.68], [3.94, 3.01, 29.68], [-3.83, 13.09, 7.37], [-1.91, 10.01, 7.37], [0.01, 1.35, 8.58], [-5.75, 10.88, 8.58], [1.93, 4.08, 10.48], [0.01, 2.72, 10.48], [0.0, 1.36, 12.39], [-5.76, 10.87, 12.4], [1.92, 4.07, 14.31], [0.0, 2.72, 14.31], [0.0, 1.36, 16.23], [-5.76, 10.86, 16.23], [1.92, 4.07, 18.15], [0.0, 2.72, 18.15], [-0.0, 1.36, 20.07], [-5.76, 10.86, 20.07], [1.92, 4.07, 21.99], [0.0, 2.72, 21.99], [0.0, 1.36, 23.91], [-5.76, 10.86, 23.91], [1.96, 4.14, 25.89], [0.02, 2.81, 25.76], [-0.06, 1.39, 27.57], [-5.71, 11.16, 27.56], [1.76, 3.85, 29.68], [-0.24, 2.28, 29.69], [0.01, 2.22, 7.37], [-5.75, 10.01, 7.37], [0.01, 6.79, 8.58], [1.93, 5.45, 8.58], [1.93, 9.51, 10.48], [0.01, 8.15, 10.48], [0.0, 6.79, 12.39], [1.92, 5.44, 12.4], [1.92, 9.5, 14.31], [0.0, 8.15, 14.31], [-0.0, 6.79, 16.23], [1.92, 5.43, 16.23], [1.92, 9.5, 18.15], [0.0, 8.15, 18.15], [-0.0, 6.79, 20.07], [1.92, 5.43, 20.07], [1.92, 9.5, 21.99], [0.0, 8.15, 21.99], [0.0, 6.79, 23.91], [1.92, 5.43, 23.91], [1.86, 9.48, 25.79], [-0.05, 8.08, 25.9], [-0.07, 6.71, 27.89], [1.92, 5.46, 27.91], [2.2, 8.91, 29.19], [0.0, 8.03, 29.87], [0.01, 7.65, 7.37], [1.93, 4.58, 7.37], [0.01, 12.22, 8.58], [1.93, 10.88, 8.58], [-5.75, 9.51, 10.48], [0.01, 13.59, 10.48], [0.0, 12.22, 12.39], [1.92, 10.87, 12.4], [-5.76, 9.5, 14.31], [-0.0, 13.58, 14.31], [-0.0, 12.22, 16.23], [1.92, 10.86, 16.23], [-5.76, 9.5, 18.15], [-0.0, 13.58, 18.15], [-0.0, 12.22, 20.07], [1.92, 10.86, 20.07], [-5.76, 9.5, 21.99], [0.0, 13.58, 21.99], [0.0, 12.22, 23.91], [1.92, 10.86, 23.91], [-5.73, 9.47, 25.86], [0.0, 13.54, 25.86], [-0.02, 12.15, 27.79], [1.92, 10.76, 27.74], [-5.8, 9.19, 28.66], [0.02, 13.69, 29.59], [0.01, 13.09, 7.37], [1.93, 10.01, 7.37], [3.85, 6.79, 8.58], [5.77, 5.45, 8.58], [-1.91, 4.08, 10.48], [3.85, 8.15, 10.48], [3.84, 6.79, 12.39], [5.76, 5.44, 12.4], [-1.92, 4.07, 14.31], [3.84, 8.15, 14.31], [3.84, 6.79, 16.23], [5.76, 5.43, 16.23], [-1.92, 4.07, 18.15], [3.84, 8.15, 18.15], [3.84, 6.79, 20.07], [5.76, 5.43, 20.07], [-1.92, 4.07, 21.99], [3.84, 8.15, 21.99], [3.84, 6.79, 23.91], [5.76, 5.43, 23.91], [-1.94, 4.07, 25.76], [3.8, 8.16, 25.8], [3.85, 7.07, 27.88], [5.7, 5.51, 27.61], [-2.35, 3.35, 29.16], [3.85, 9.77, 30.68], [3.85, 7.65, 7.37], [5.77, 4.58, 7.37], [3.97, 9.59, 40.63], [-0.51, 3.7, 39.63], [5.24, 7.78, 38.21], [-1.8, 5.51, 37.37], [5.38, 7.53, 34.68], [-1.87, 5.41, 34.5], [3.87, 9.56, 33.0], [-2.7, 7.23, 32.03], [0.13, 6.87, 40.63], [3.33, 6.42, 39.63], [1.4, 5.07, 38.21], [2.04, 8.23, 37.37], [1.46, 5.09, 34.78], [1.98, 8.17, 34.25], [0.51, 7.48, 32.15], [0.87, 10.78, 31.49], [1.41, 13.21, 40.63], [-3.07, 7.33, 39.63], [2.68, 11.4, 38.21], [-4.36, 9.13, 37.37], [2.54, 11.58, 34.91], [-4.47, 9.16, 33.71], [-5.81, 8.31, 31.23], [-5.33, 11.29, 31.09], [-2.43, 10.5, 40.63], [0.77, 10.04, 39.63], [-1.16, 8.69, 38.21], [-0.52, 11.85, 37.37], [-1.07, 8.67, 34.89], [-0.72, 11.65, 34.3], [-2.32, 10.35, 32.23], [-1.81, 13.41, 32.09], [6.53, 5.97, 40.63], [-5.63, 10.95, 39.63], [0.12, 15.02, 38.21], [0.76, 1.89, 37.37], [0.23, 15.13, 34.42], [0.68, 1.95, 33.44], [6.78, 6.09, 31.37], [-0.6, 4.48, 31.78], [2.69, 3.25, 40.63], [-1.79, 13.66, 39.63], [-3.72, 12.31, 38.21], [4.6, 4.61, 37.37], [-3.93, 12.26, 34.81], [4.44, 4.52, 34.0], [2.66, 3.44, 31.94], [3.48, 6.44, 31.21]], "relaxed_positions_A": [[-3.83, 6.79, 8.58], [-1.91, 5.45, 8.58], [-1.91, 9.51, 10.48], [-3.83, 8.15, 10.48], [-3.84, 6.79, 12.39], [-1.92, 5.44, 12.4], [-1.92, 9.5, 14.31], [-3.84, 8.15, 14.31], [-3.84, 6.79, 16.23], [-1.92, 5.43, 16.23], [-1.92, 9.5, 18.15], [-3.84, 8.15, 18.15], [-3.84, 6.79, 20.07], [-1.92, 5.43, 20.07], [-1.92, 9.5, 21.99], [-3.84, 8.15, 21.99], [-3.84, 6.79, 23.91], [-1.92, 5.43, 23.91], [-1.92, 9.49, 25.87], [-3.81, 8.09, 25.86], [-3.82, 6.67, 27.75], [-1.93, 5.27, 27.76], [-1.98, 9.59, 29.92], [-3.94, 8.19, 29.53], [-3.83, 7.65, 7.37], [-1.91, 4.58, 7.37], [-3.83, 12.22, 8.58], [-1.91, 10.88, 8.58], [-1.91, 14.94, 10.48], [3.85, 2.72, 10.48], [-3.84, 12.22, 12.39], [-1.92, 10.87, 12.4], [-1.92, 14.94, 14.31], [-3.84, 13.58, 14.31], [-3.84, 12.22, 16.23], [-1.92, 10.86, 16.23], [5.76, 4.07, 18.15], [3.84, 2.72, 18.15], [-3.84, 12.22, 20.07], [-1.92, 10.86, 20.07], [-1.92, 14.94, 21.99], [3.84, 2.72, 21.99], [-3.84, 12.22, 23.91], [-1.92, 10.86, 23.91], [-1.91, 14.91, 25.81], [3.85, 2.73, 25.82], [-3.71, 12.34, 27.81], [-1.93, 10.79, 27.86], [5.93, 4.47, 29.71], [3.94, 3.0, 29.65], [-3.83, 13.09, 7.37], [-1.91, 10.01, 7.37], [0.01, 1.35, 8.58], [-5.75, 10.88, 8.58], [1.93, 4.08, 10.48], [0.01, 2.72, 10.48], [0.0, 1.36, 12.39], [-5.76, 10.87, 12.4], [1.92, 4.07, 14.31], [0.0, 2.72, 14.31], [0.0, 1.36, 16.23], [-5.76, 10.86, 16.23], [1.92, 4.07, 18.15], [0.0, 2.72, 18.15], [0.0, 1.36, 20.07], [-5.76, 10.86, 20.07], [1.92, 4.07, 21.99], [0.0, 2.72, 21.99], [0.0, 1.36, 23.91], [-5.76, 10.86, 23.91], [1.96, 4.14, 25.91], [0.02, 2.81, 25.76], [-0.06, 1.38, 27.57], [-5.72, 11.11, 27.59], [1.76, 3.84, 29.72], [-0.2, 2.31, 29.69], [0.01, 2.22, 7.37], [-5.75, 10.01, 7.37], [0.01, 6.79, 8.58], [1.93, 5.45, 8.58], [1.93, 9.51, 10.48], [0.01, 8.15, 10.48], [0.0, 6.79, 12.39], [1.92, 5.44, 12.4], [1.92, 9.5, 14.31], [0.0, 8.15, 14.31], [0.0, 6.79, 16.23], [1.92, 5.43, 16.23], [1.92, 9.5, 18.15], [0.0, 8.15, 18.15], [0.0, 6.79, 20.07], [1.92, 5.43, 20.07], [1.92, 9.5, 21.99], [0.0, 8.15, 21.99], [0.0, 6.79, 23.91], [1.92, 5.43, 23.91], [1.87, 9.49, 25.8], [-0.03, 8.09, 25.9], [-0.03, 6.73, 27.9], [1.95, 5.46, 27.93], [2.18, 8.9, 29.2], [-0.01, 8.05, 29.89], [0.01, 7.65, 7.37], [1.93, 4.58, 7.37], [0.01, 12.22, 8.58], [1.93, 10.88, 8.58], [-5.75, 9.51, 10.48], [0.01, 13.59, 10.48], [0.0, 12.22, 12.39], [1.92, 10.87, 12.4], [-5.76, 9.5, 14.31], [0.0, 13.58, 14.31], [0.0, 12.22, 16.23], [1.92, 10.86, 16.23], [-5.76, 9.5, 18.15], [0.0, 13.58, 18.15], [0.0, 12.22, 20.07], [1.92, 10.86, 20.07], [-5.76, 9.5, 21.99], [0.0, 13.58, 21.99], [0.0, 12.22, 23.91], [1.92, 10.86, 23.91], [-5.73, 9.46, 25.84], [0.01, 13.54, 25.87], [-0.01, 12.15, 27.81], [1.93, 10.77, 27.75], [-5.83, 9.2, 28.8], [-0.01, 13.66, 29.66], [0.01, 13.09, 7.37], [1.93, 10.01, 7.37], [3.85, 6.79, 8.58], [5.77, 5.45, 8.58], [-1.91, 4.08, 10.48], [3.85, 8.15, 10.48], [3.84, 6.79, 12.39], [5.76, 5.44, 12.4], [-1.92, 4.07, 14.31], [3.84, 8.15, 14.31], [3.84, 6.79, 16.23], [5.76, 5.43, 16.23], [-1.92, 4.07, 18.15], [3.84, 8.15, 18.15], [3.84, 6.79, 20.07], [5.76, 5.43, 20.07], [-1.92, 4.07, 21.99], [3.84, 8.15, 21.99], [3.84, 6.79, 23.91], [5.76, 5.43, 23.91], [-1.93, 4.07, 25.76], [3.81, 8.17, 25.8], [3.88, 7.08, 27.88], [5.69, 5.5, 27.63], [-2.3, 3.36, 29.15], [3.88, 9.78, 30.69], [3.85, 7.65, 7.37], [5.77, 4.58, 7.37], [3.94, 9.58, 40.74], [-0.54, 3.7, 39.73], [5.21, 7.77, 38.32], [-1.83, 5.5, 37.47], [5.31, 7.52, 34.76], [-1.93, 5.41, 34.55], [3.87, 9.57, 33.0], [-2.67, 7.21, 32.08], [0.1, 6.87, 40.74], [3.3, 6.41, 39.73], [1.37, 5.06, 38.32], [2.01, 8.22, 37.47], [1.45, 5.12, 34.85], [1.99, 8.18, 34.25], [0.53, 7.46, 32.14], [0.86, 10.76, 31.53], [1.38, 13.2, 40.74], [-3.1, 7.32, 39.73], [2.65, 11.39, 38.32], [-4.39, 9.12, 37.47], [2.52, 11.55, 34.98], [-4.44, 9.18, 33.72], [-5.8, 8.32, 31.24], [-5.32, 11.36, 31.11], [-2.46, 10.49, 40.74], [0.74, 10.03, 39.73], [-1.19, 8.68, 38.32], [-0.55, 11.84, 37.47], [-1.09, 8.67, 34.94], [-0.74, 11.64, 34.35], [-2.37, 10.33, 32.23], [-1.91, 13.36, 32.12], [6.5, 5.96, 40.74], [-5.66, 10.94, 39.73], [0.09, 15.01, 38.32], [0.73, 1.88, 37.47], [0.23, 15.14, 34.39], [0.72, 1.97, 33.56], [6.79, 6.11, 31.31], [-0.61, 4.41, 31.86], [2.66, 3.24, 40.74], [-1.82, 13.65, 39.73], [-3.75, 12.3, 38.32], [4.57, 4.6, 37.47], [-3.94, 12.25, 34.94], [4.4, 4.46, 34.09], [2.63, 3.56, 32.01], [3.5, 6.48, 31.16]], "largest_force_eV_per_A": 0.034}, "notes_on_the_results": {"warnings": ["Alone, the slab of Si has states deep in its gap, as a face that isn't fully reconstructed does. Its bare levels, the dipole and the work may therefore be far from a real surface's, and so may the line-up where the crystals hardly bond.", "The joined cell has rearranged, moving an atom of Si in Si by 1.9 Å and an atom of Pd in BaPd by 1.5 Å, and another search could end elsewhere.", "The crystals have begun to react or mix, and the values include that. These atoms have lost at least half of their shortest bonds to their own crystal, and are bonded to the other: 2 Pd of BaPd (from Pd to Si).", "In the joined cell, through much of the slab of BaPd, some distances between neighbours have changed by about 0.4 Å beyond any strain, so it may no longer have the structure that is named."]}, "run_times": ["structure search with the learned potential PET-MAD and D3 (204 atoms): 606 s on 16 vCPUs (AMD EPYC).", "r²SCAN+rVV10 potentials and edges of a bulk crystal in our DFT code (2 atoms): 5 s on 16 vCPUs (Intel Xeon).", "HSE06 band edges of a bulk crystal in our DFT code (2 atoms): 6 s on 16 vCPUs (Intel Xeon).", "r²SCAN+rVV10 relaxation of a slab in our DFT code, 2 runs (156 to 204 atoms): 137 to 443 s each on 16 vCPUs (AMD EPYC).", "r²SCAN+rVV10 single point of a slab in our DFT code (204 atoms): 345 s on 60 vCPUs (Intel Xeon).", "r²SCAN+rVV10 single point of a slab in our DFT code (156 atoms): 144 s on 16 vCPUs (AMD EPYC).", "r²SCAN+rVV10 relaxation of a slab in our DFT code (48 atoms): 83 s on 16 vCPUs (AMD EPYC).", "r²SCAN+rVV10 single point of a slab in our DFT code (48 atoms): 254 s on 16 vCPUs (AMD EPYC)."]}